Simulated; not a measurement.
{"formula": "La6Rh20P13", "space_group": "P-3", "property": "Bader charges", "method": {"name": "r²SCAN, with Bader's analysis of the density", "program": "our DFT code", "known_error": "In our tests on over 100 crystals, our DFT code's and VASP's mean charges of an element differed by 0.01 e in the median, and by about 0.3 e at most, in perchlorates, where our DFT code's match a calculation with all the electrons."}, "notes": ["Sites are numbered by element in the order of the structure's list, and are given only where an element's atoms differ by 0.05 e or more.", "A Bader charge is not an oxidation state: in a salt it's usually smaller, and in an alloy it also counts how the atoms share the space.", "Our own script averages the atoms' charges, and gives any maximum of the density on a bond between two like atoms of a non-metal or metalloid to those atoms.", "Electrons between the atoms, as in an electride, count as an atom's unless the density has a maximum there."], "values": {"mean_charges_e": {"La": 1.57, "Rh": -0.25, "P": -0.34}, "charges_of_unlike_sites_e": {"Rh1": -0.75, "Rh2": -0.29, "Rh3": -0.23, "Rh4": -0.07, "P1": 0.07, "P2": -0.28, "P3": -0.46}, "mean_basin_volumes_Å3": {"La": 19.2, "Rh": 16.1, "P": 14.5}}, "structure": {"cell": {"a": 13.501, "c": 3.954}, "sites": [["La", "6g", 0.1886, 0.4708, 0.2479], ["Rh", "2d", "1/3", "2/3", 0.7499], ["Rh", "6g", 0.0249, 0.5848, 0.2481], ["Rh", "6g", 0.075, 0.7518, 0.7438], ["Rh", "6g", 0.0916, 0.9084, 0.2463], ["P", "1a", 0, 0, 0], ["P", "6g", 0.0501, 0.2772, 0.7445], ["P", "6g", 0.1319, 0.6131, 0.7488]], "relaxed_in": "r²SCAN", "starting_structure": "a guess, made by putting other elements into another crystal's structure, and relaxing or resizing it with learned potentials"}, "ground_state": {"method": "r²SCAN", "program": "our DFT code", "energy_above_hull_meV_per_atom": 4, "magnetic_order": "none"}, "run_times": {"this_property": ["Our DFT code, r²SCAN single point with Bader charges (39 atoms, 180 k-points): 1.8 min on 16 vCPUs (Intel Xeon)."]}}